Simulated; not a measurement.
{"series": "Wet etching by HO₂⁻, as an oxidant, with no further water molecules: MH–H with two M′H₃ groups", "what_changes": "the elements M and M′", "about": "These values are gathered from the members' own records, and the series may have further members that aren't given here. A pair of members is compared in the methods that have both. The methods disagree on it if two put it in opposite orders, each by more than any stated margin, and it's otherwise too close to tell if one is within that margin. Signs are counted likewise. A percentage is null where the mean size is within the margin. Agreement between methods doesn't show that they're right.", "quantities": [{"quantity": "the free-energy barrier at 25 °C, in kJ/mol, as the largest rise from the separate reactants, their complex or an intermediate", "methods_and_checks": ["Each cluster is a free molecule, whose name gives the bond that breaks after a dash, or as atoms 1 and 2 of its SMILES, and one step's rate isn't a film's etch rate. The functionals' values are def2-TZVPD single points by PySCF 2.15.1, in SMD water unless another continuum is named, on B3LYP-D4's structures, which a learned potential proposed, and with B3LYP-D4's vibrations. Any CCSD(T) is Psi4 1.11's DLPNO, with MP2's correction to the basis limit and ωB97M-V's solvation. The separate reactants are the cluster alone, and the etchant with its waters, each at 1 mol/L but for water, which is pure. Every method's barrier is along the path whose top is the lowest found by ωB97M-V, though it may start from a minimum beside that path, and every method's highest free energy is on that same path, which needn't be the lowest by the other methods. These calculations missed their check against measurements. ωB97M-V's barriers are 13 kJ/mol (17%) off on average for molecules in water, and order 49 of 53 clearly different pairs rightly, but its differences are about as far off as the measured ones are large. Against films' etch rates it's 27 kJ/mol (30%) off for Si, Ge and their compounds, and 44 (54%) too low for metals' oxides. It orders only 24 of 35 clear pairs of films rightly, and wrongly makes nitride faster than silica in dilute HF, and Ge slower than Si in H₂O₂.", "The continuum alone hydrates a small ion too weakly, so with few waters the separate reactants lie too high, by tens of kJ/mol where there are none, and the levels above them are too low. The barrier can still be much higher, with so little water to carry a proton or hydrate the group that leaves.", "In our oxidations by peroxides, ωB97M-V is on average 14 kJ/mol (about 12% of the barrier) above CCSD(T) at 100 highest saddles whose O–O is over 1.7 Å, by up to 49, but on average level with it at 292 shorter ones. So a barrier with a long O–O is probably too high, and its choice between two mechanisms with unlike O–O lengths is unreliable.", "The products' complex is the lowest oxidised form that was found, which may lie further steps beyond the last saddle."], "members": [{"member": "SiH(SiH₃)₂–H", "note": "Oxidation in several steps.", "ωB97M-V": 64.0, "PBE0-D3(BJ)": 41.9, "r²SCAN-D4": 22.5, "LC-ωPBE-D3(BJ)": 78.5, "CCSD(T)": 42.4, "ωB97M-V in C-PCM": 65.2}, {"member": "GeH(GeH₃)₂–H", "note": "Oxidation in one step. Its record lists a doubt.", "ωB97M-V": 113.7, "PBE0-D3(BJ)": 84.7, "r²SCAN-D4": 52.4, "LC-ωPBE-D3(BJ)": 135.2, "ωB97M-V in C-PCM": 105.1}], "agreement": {"margin": 4.0, "all methods": {"on_each_member's_sign": {"agree": 2, "disagree": 0}, "on_each_pair's_order": {"agree": 1, "disagree": 0}}, "PBE0-D3(BJ) against ωB97M-V": {"on_each_member's_sign": {"agree": 2, "disagree": 0}, "on_each_pair's_order": {"agree": 1, "disagree": 0}, "mean_difference": -25.6, "mean_absolute_difference_as_percent_of_the_mean_size": 28.8, "mean_absolute_difference_in_changes_between_members_as_percent_of_their_mean_size": 13.9}, "r²SCAN-D4 against ωB97M-V": {"on_each_member's_sign": {"agree": 2, "disagree": 0}, "on_each_pair's_order": {"agree": 1, "disagree": 0}, "mean_difference": -51.4, "mean_absolute_difference_as_percent_of_the_mean_size": 57.9, "mean_absolute_difference_in_changes_between_members_as_percent_of_their_mean_size": 39.8}, "LC-ωPBE-D3(BJ) against ωB97M-V": {"on_each_member's_sign": {"agree": 2, "disagree": 0}, "on_each_pair's_order": {"agree": 1, "disagree": 0}, "mean_difference": 18.0, "mean_absolute_difference_as_percent_of_the_mean_size": 20.3, "mean_absolute_difference_in_changes_between_members_as_percent_of_their_mean_size": 14.1}, "ωB97M-V in C-PCM against ωB97M-V": {"on_each_member's_sign": {"agree": 2, "disagree": 0}, "on_each_pair's_order": {"agree": 1, "disagree": 0}, "mean_difference": -3.7, "mean_absolute_difference_as_percent_of_the_mean_size": 5.5, "mean_absolute_difference_in_changes_between_members_as_percent_of_their_mean_size": 19.7}}}, {"quantity": "the path's highest free energy above the separate reactants at 25 °C, in kJ/mol", "methods_and_checks": ["Each cluster is a free molecule, whose name gives the bond that breaks after a dash, or as atoms 1 and 2 of its SMILES, and one step's rate isn't a film's etch rate. The functionals' values are def2-TZVPD single points by PySCF 2.15.1, in SMD water unless another continuum is named, on B3LYP-D4's structures, which a learned potential proposed, and with B3LYP-D4's vibrations. Any CCSD(T) is Psi4 1.11's DLPNO, with MP2's correction to the basis limit and ωB97M-V's solvation. The separate reactants are the cluster alone, and the etchant with its waters, each at 1 mol/L but for water, which is pure. Every method's barrier is along the path whose top is the lowest found by ωB97M-V, though it may start from a minimum beside that path, and every method's highest free energy is on that same path, which needn't be the lowest by the other methods. These calculations missed their check against measurements. ωB97M-V's barriers are 13 kJ/mol (17%) off on average for molecules in water, and order 49 of 53 clearly different pairs rightly, but its differences are about as far off as the measured ones are large. Against films' etch rates it's 27 kJ/mol (30%) off for Si, Ge and their compounds, and 44 (54%) too low for metals' oxides. It orders only 24 of 35 clear pairs of films rightly, and wrongly makes nitride faster than silica in dilute HF, and Ge slower than Si in H₂O₂.", "The continuum alone hydrates a small ion too weakly, so with few waters the separate reactants lie too high, by tens of kJ/mol where there are none, and the levels above them are too low. The barrier can still be much higher, with so little water to carry a proton or hydrate the group that leaves.", "In our oxidations by peroxides, ωB97M-V is on average 14 kJ/mol (about 12% of the barrier) above CCSD(T) at 100 highest saddles whose O–O is over 1.7 Å, by up to 49, but on average level with it at 292 shorter ones. So a barrier with a long O–O is probably too high, and its choice between two mechanisms with unlike O–O lengths is unreliable.", "The products' complex is the lowest oxidised form that was found, which may lie further steps beyond the last saddle."], "members": [{"member": "SiH(SiH₃)₂–H", "ωB97M-V": 55.8, "PBE0-D3(BJ)": 34.2, "r²SCAN-D4": 22.5, "LC-ωPBE-D3(BJ)": 78.5, "CCSD(T)": 38.8, "ωB97M-V in C-PCM": 30.8}, {"member": "GeH(GeH₃)₂–H", "ωB97M-V": 113.7, "PBE0-D3(BJ)": 84.7, "r²SCAN-D4": 52.4, "LC-ωPBE-D3(BJ)": 135.2, "ωB97M-V in C-PCM": 105.1}], "agreement": {"margin": 4.0, "all methods": {"on_each_member's_sign": {"agree": 2, "disagree": 0}, "on_each_pair's_order": {"agree": 1, "disagree": 0}}, "PBE0-D3(BJ) against ωB97M-V": {"on_each_member's_sign": {"agree": 2, "disagree": 0}, "on_each_pair's_order": {"agree": 1, "disagree": 0}, "mean_difference": -25.3, "mean_absolute_difference_as_percent_of_the_mean_size": 29.9, "mean_absolute_difference_in_changes_between_members_as_percent_of_their_mean_size": 12.8}, "r²SCAN-D4 against ωB97M-V": {"on_each_member's_sign": {"agree": 2, "disagree": 0}, "on_each_pair's_order": {"agree": 1, "disagree": 0}, "mean_difference": -47.3, "mean_absolute_difference_as_percent_of_the_mean_size": 55.8, "mean_absolute_difference_in_changes_between_members_as_percent_of_their_mean_size": 48.4}, "LC-ωPBE-D3(BJ) against ωB97M-V": {"on_each_member's_sign": {"agree": 2, "disagree": 0}, "on_each_pair's_order": {"agree": 1, "disagree": 0}, "mean_difference": 22.1, "mean_absolute_difference_as_percent_of_the_mean_size": 26.1, "mean_absolute_difference_in_changes_between_members_as_percent_of_their_mean_size": 2.1}, "ωB97M-V in C-PCM against ωB97M-V": {"on_each_member's_sign": {"agree": 2, "disagree": 0}, "on_each_pair's_order": {"agree": 1, "disagree": 0}, "mean_difference": -16.8, "mean_absolute_difference_as_percent_of_the_mean_size": 19.8, "mean_absolute_difference_in_changes_between_members_as_percent_of_their_mean_size": 28.3}}}]}